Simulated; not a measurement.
{"film": "amorphous In–Zn oxide (In:Zn = 5:1)", "defect": "one F in place of an O", "series": "F atoms in place of O in amorphous In–Zn oxide (In:Zn = 5:1), from site to site", "method": "Plane-wave PAW DFT in our DFT code, at the one k-point (¼, ¼, ¼) and at the film's own fixed lattice. r²SCAN found the structures, with the middle of a smooth cutoff at 330 eV in the searches and then at 540 eV. HSE06, DD-PBE0 and HISS are single points at those structures, at 510 eV. DD-PBE0 has 1/ε∞ = 0.244 of exact exchange, by the film's calculated ε∞, and HISS is a double range-separated hybrid. An even number of electrons was relaxed without spin, and then tested for a lower magnetic state in r²SCAN, but not in the hybrids. \"HSE06, relaxed\" is no single point, but has each structure converged again in HSE06. At each charge DFT relaxed starting structures about the site. Where a first round of those gave a form of the wanted sort, with an even number of electrons, a learned potential proposed more. The lowest form of that sort was taken, which needn't be the lowest in the cell. Where hops were searched, it then settled, step by step, into any lower minimum that it reaches with its charge kept, either over less than 0.2 eV or, if that minimum is no hop away, by a way no higher than its lowest hop. The film wasn't annealed about it. At +1 it's the ion F⁻ at the chosen O's site, or within 2.5 Å of it. At −1, r²SCAN searched for a form that traps two further electrons on metals, of which one lies within 4.2 Å of that site or of the ion. Where there is none, or the level (+1/−1) lies over the conduction edge, it's a shallow donor as far as this search shows, and any such trap is at most metastable. Its starts had the ion at or beside its site, so that form and level are for an ion that has had no time to diffuse away. Parting into a neutral vacancy and a distant ion is often lower, and is estimated apart, where both were calculated. That adds the vacancy's formation energy to that of the added ion that is its cell's lowest in r²SCAN, with no interaction or barrier. Charge 0 wasn't searched, since all three traps of one electron that we tested gave it to the band in a larger cell. A hop moves the defect by over 1.5 Å, or changes which anions are bonded to each other. It keeps its charge all the way, and in r²SCAN has a barrier back of at least 0.15 eV. Ways on which the charge leaves for a band weren't aimed at, and don't count. A move of under 2.5 Å counts only if the ion both loses a metal and gains one. Changing places with an O was hardly searched. A hop may only cross the void that it's in, and leaving that can take several times as much, so the lowest doesn't show how mobile it is. Its hops were aimed at places between the film's atoms. Most leave its own site vacant, though an O may move in. Those by way of a second vacancy, which may be far lower, weren't searched. A hop's barrier is r²SCAN's highest saddle over the start, with no zero-point energy or correction for images. Where it has several, those within 0.1 eV of that one were tested too, and some lower ones, as where its prefactor is large. Its rate adds the waiting time over any of them that lengthens the wait by a quarter or more in some method. An untested one may still be the slowest. A rate is along that one way, and counts no time in any minimum but the start. A hop's end may fall further. A single hop may be undone, so these aren't the activation energies of diffusion. Climbing-image nudged elastic bands (NEBs) ran towards the likeliest neighbouring minima. A saddle was sought at each hump, and any that converged was relaxed down both sides, until saddles, or NEBs with no hump, joined the two ends, or a few rounds had run. The lowest hops found are given, with each sort of end in turn. Rates are from harmonic transition-state theory with quantum modes and no thermal expansion, times Skodje and Truhlar's tunnelling factor for a parabolic barrier. A prefactor is one saddle's rate divided by exp(−barrier/kT), so it includes the zero-point energy, which the barrier leaves out. Every method's rate has r²SCAN's prefactor, in which any other mode within 15 cm⁻¹ of zero counts as 15. The modes are the whole cell's, at the lower cutoff. Structures and charges are r²SCAN's. A way that was still unjoined after a few rounds of NEBs was dropped, unless those put it under every joined hop, in which case more were run. In, Ga and Zn count as bonded to O, F or N within 2.65, 2.35 and 2.5 Å, and to Cl within 0.35 more. Two anions are bonded within 2.1 Å, or 2.3 with Cl. A metal's count of O leaves out an added O₂. Its bond to O is broken or made if it passes that length by 0.15 Å on both sides.", "film's_making": "The film is modelled by 7 cubic, periodic and stoichiometric cells of 174 atoms, with no surface and no hydrogen of their own. A learned potential cooled each from a melt, at 30 K/ps from 1,900 to 700 K, at no pressure. Most compositions were cooled more slowly, but those like this one then tend to crystallise. 1 more of this film's cells was dropped for beginning to crystallise. r²SCAN relaxed the cells to zero pressure, though a cube keeps a shear stress of about 1 GPa, and aged them: it put a vacancy (neutral, and +2) or a proton at each O, or a hydride beside each metal atom, relaxed, undid that and relaxed again, and kept any form that was over 0.04 eV lower with no O–O or metal–metal bond. A wider search can still find lower ones. A sputtered or ALD film isn't made so, and its structure may differ.", "known_errors": "At 14 sites of seven such defects in two compositions, r²SCAN's search was repeated with about twice the starts and paths. Two, of F and Cl in an O's place, found lower starts and hadn't ended. Of the others' 14 lowest barriers, eight stayed within 0.05 eV, and six fell, by 3 to 23%, so a lower hop is often missed. Converged again in cells four times as large, in r²SCAN at the lower cutoff, 13 barriers moved by 0.06 eV (root mean square; 4% of their mean), and one of them by about 20%. Another, which moves 26 atoms, didn't converge there. At the same structures, 94 r²SCAN barriers, none of them O₂'s, differed in VASP by 0.05 eV (root mean square; 4% of their mean), and the oxide ion's by 9%. Against the RPA at the same structures, 131 barriers of F, Cl, N₂ and the oxide ion differed by 8% in r²SCAN, 4% in HSE06, 5% in DD-PBE0 and 14% in HISS (root mean squares, over their mean of 1.3 eV). These defects' prefactors weren't tested, and nor was the harmonic approximation.", "lab_check": "We know of no measured barrier or rate that is surely this defect's, so these values are unchecked.", "cell": {"atoms": "In60 Zn12 O102", "side_Å": 13.31, "film's_density_g/cm³": 6.63}, "site": "cell 2, site 81 (In3), an O that was chosen at random, apart from its cell's others", "charges": [{"charge": "+1", "start": {"it_is": "a fluoride ion", "its_anions": [{"atom": "F", "its_metals_(and_how_many_O_each_has)": "In at 2.17 Å (4 O), In at 2.18 Å (4 O), In at 2.32 Å (5 O)", "Bader_charge_e": -0.8}]}, "search": "18 relaxations at neighbouring places, 23 NEBs and 17 saddles, some of which may be the same", "hops": [{"hop": "F moves to another place", "its_move_Å": 3.1, "its_metals": {"kept": "In", "lost": "In2", "gained": "In2"}, "from_its_site_at_the_start_and_the_end_Å": [0.3, 3.2], "an_O_ends_within_1_Å_of_where_it_was": true, "saddles_on_the_way": 1, "film's_change": {"furthest_move": "F by 3.10 Å", "move_over_0.5_Å": "1 F, 7 O and 1 In", "bonds_broken": "8 In–O", "bonds_made": "5 In–O"}, "saddle": {"its_unstable_mode_moves_most": "F", "its_anions": [{"atom": "F", "its_metals_(and_how_many_O_each_has)": "In at 2.07 Å (4 O), In at 2.12 Å (5 O)", "Bader_charge_e": -0.8}], "atoms_within_3.5_Å_of_the_moving_F_xyz": "F 0.00 0.00 0.00; In -1.00 -1.81 -0.17; In 1.55 1.45 0.10; O 2.15 -0.23 1.16; O -2.04 0.93 -1.01; O -0.18 -1.62 -2.26; O -0.95 -1.80 2.02; In 1.09 0.06 -2.79; O 0.52 2.65 -1.35; O 0.36 2.76 1.36; O 2.69 0.45 -1.48; In 1.17 -0.97 2.75; O -2.97 -1.33 0.16; O -2.20 1.29 2.32; O 0.33 -3.44 -0.15", "imaginary_wavenumber_cm⁻¹": 94}, "end": {"it_is": "a fluoride ion", "its_anions": [{"atom": "F", "its_metals_(and_how_many_O_each_has)": "In at 2.15 Å (4 O), In at 2.16 Å (5 O), In at 2.23 Å (5 O)", "Bader_charge_e": -0.79}]}, "end_over_the_start_eV": {"r²SCAN": 1.1, "HSE06": 1.13, "DD-PBE0": 1.13, "HISS": 1.14, "HSE06, relaxed": 1.1}, "barrier_eV": {"r²SCAN": 1.27, "HSE06": 1.27, "DD-PBE0": 1.27, "HISS": 1.29, "HSE06, relaxed": 1.25}, "barrier's_range_across_methods": {"eV": 0.04, "percent_of_their_mean": 3}, "zero-point_change_eV": 0.01, "rates": {"100 °C": {"prefactor_THz": 2.4, "log10_of_the_rate_per_second": {"r²SCAN": -4.7, "HSE06": -4.8, "DD-PBE0": -4.8, "HISS": -5.0, "HSE06, relaxed": -4.5}, "range_in_decades": 0.6}, "250 °C": {"prefactor_THz": 2.6, "log10_of_the_rate_per_second": {"r²SCAN": 0.2, "HSE06": 0.1, "DD-PBE0": 0.1, "HISS": 0.0, "HSE06, relaxed": 0.4}, "range_in_decades": 0.4}, "400 °C": {"prefactor_THz": 2.7, "log10_of_the_rate_per_second": {"r²SCAN": 2.9, "HSE06": 2.9, "DD-PBE0": 2.9, "HISS": 2.8, "HSE06, relaxed": 3.1}, "range_in_decades": 0.3}}}], "barriers_of_the_other_hops_that_were_found,_in_r²SCAN_at_the_lower_cutoff_eV": [1.68, 2.3], "notes": ["r²SCAN's search also met a minimum 0.57 eV under the start, with the defect 3.3 Å away and 5 of the atoms moved by over 0.5 Å."]}], "note_on_the_runs": "A run of rough relaxations has up to four, with the time of all and the steps of the longest.", "run_times": ["rough r²SCAN relaxations of a search, in our DFT code, 5 runs (174 atoms): 655 to 1,539 s each on 4 vCPUs (AMD EPYC 9755, Intel Xeon).", "rough r²SCAN bands, with their saddles and descents, in our DFT code, 23 runs (174 atoms): 238 to 6,187 s each on 4 vCPUs (AMD EPYC, AMD EPYC 9755, Intel Xeon).", "r²SCAN saddle search and single point, in our DFT code (174 atoms): 798 s on 8 vCPUs (Intel Xeon).", "single points in HSE06, DD-PBE0, HISS, with the search for lower states, in our DFT code, 2 runs (174 atoms): 49 to 65 s each on one H100.", "HSE06 saddle search and single point, in our DFT code (174 atoms): 36 s on one H100.", "r²SCAN relaxation and single point, in our DFT code (174 atoms): 405 s on 8 vCPUs (Intel Xeon).", "HSE06 relaxation and single point, in our DFT code (174 atoms): 24 s on one H100.", "the whole cell's rough r²SCAN force constants, by finite differences, in our DFT code, 2 runs (174 atoms): 15,231 to 24,336 s each on 4 vCPUs (AMD EPYC, Intel Xeon)."]}